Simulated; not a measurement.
{"series": "Thermal ALD on Co(0001) with CH3CH2OH", "what_changes": "the metal's precursor", "about": "These values are gathered from the members' own records, and the series may have further members that aren't given here. A pair of members is compared in the methods that have both. The methods disagree on it if two put it in opposite orders, each by more than any stated margin, and it's otherwise too close to tell if one is within that margin. Signs are counted likewise. A percentage is null where the mean size is within the margin. Agreement between methods doesn't show that they're right.", "quantities": [{"quantity": "the lowest temperature at which the film grows, limited or not, in K", "methods_and_checks": ["Our own mean-field simulations of thermal ALD on one face of the film, every 25 °C from 50 to 650 °C, with rate constants from plane-wave DFT: rev-vdW-DF2's structures and vibrations, and each functional's single points. Doses are 10 Pa of the precursor for 2 s and 100 Pa of each co-reactant for 10 s. optB88-vdW is close kin to rev-vdW-DF2, and RPBE has no dispersion, which can give a molecule a false barrier to landing. The model has only the film's own surface and buries free carbon only where a quantity says so, so it can miss the decomposition that ends a real window. It assumes that by-products never return, so that an uphill cycle can run, that a dose of Si or B limits itself, and that just one layer of a compound film can react in a cycle, and mixes freely. It also assumes that H and a co-reactant's own species don't crowd the precursor's, though in DFT's layers they do. Many windows rest on that, so a note gives rev-vdW-DF2's value with shared crowding where it differs. Each cycle has its own list of steps, whose choice can change a carbon-bearing precursor's growth hundreds of times, and decide whether there is any. A full layer can jam, since a step's products need their whole size in it, which can give a false lack of growth. Growth can be very sensitive to those sizes: making one residue 7% smaller cut one cycle's a hundredfold, and giving fragments that differ only in H their own sizes, in place of one, moved some onsets by over 200 K, in several functionals alike. Growth counts as the film's where it's near its composition, the precursor doesn't go on depositing with its residues, and no one foreign solid stays favoured, with over one atom a nm² of its foreign elements on the face, through all the doses (in unlimited growth, the precursor's) of the last cycle, or of most of the last ones where they swing. One usually is after some dose, so a real film may be impure. Growth doesn't count as self-limited where a longer dose of the precursor, or of a co-reactant with Al or Zn, was found to raise the deposit steeply, to several layers. All four functionals put every checked deposition from a halide, a carbonyl or RuO4 too far uphill, by about half of its enthalpy's mean size, so a lack of growth, or etching, may be false even where they agree. This model missed our pass mark against published processes (70% of each outcome right, and temperatures within 50 K, better than guessing their median and 75% in order). So did an earlier version, whose cases guided its changes. It ran at its own doses, on flat faces, and is fitted to no case, but wasn't built blind to any. Growth counted, self-limited or not, at any temperature that the paper tried, unless one foreign solid stayed favoured. The figures are rev-vdW-DF2's. Its new cases are too few for a pass. Of 6 processes that grew the metal, it grew it in 3, but all of those are just old cases with one more dose. In 6 that grew an oxide or a nitride, it grew no metal, but nothing else either. For 7 precursors, its temperatures of decomposition were a mean 219 K from the published ones (42% of the absolute temperature; +162 K with its sign), or 120 K (23%; +40 K) if their carbon can become graphite, against 85 K for guessing their median. Many of the published ones are only upper bounds, and one is disputed. On the old cases, which are no test of the changes, it grew the metal in 19 of the 24 that did (RPBE in 4, and rev-vdW-DF2 in 2 if every adsorbate crowds every other), and wrongly in 3 of the 11 that didn't. It was off by 78 K (16%; +58 K) in 18 lowest reported temperatures of growth, against 47 K for guessing, and by 267 K (50%; +255 K) in 8 of decomposition, or 126 K (24%; +37 K) with graphite, against 86 K. Temperatures outside 50 to 650 °C count as those ends, and without graphite 9 of the 15 precursors didn't decompose below 650 °C. Most of the processes that grew the metal burn the ligands of Ru, Rh or Ir, and none confirms the model's growth from a chloride, or of a silicide or an aluminide. The model also missed our pass mark on published processes for Co, Cu, Ni, Pt, W and four nitrides, with no silicide or aluminide among them. They were listed beforehand, but the model was then changed after runs on closely related cycles, and a few weren't calculated. In rev-vdW-DF2 it grew the metal in 13 of 15 that did (7 if every adsorbate crowds every other, and 4 in RPBE), though two of those were only a Cu precursor's own decomposition. The count stayed at 13 until more of nitrogen's steps were added, which made it 14, but that came after these results had been seen, so the gain is no test. It grew the metal in just 2 of 12 more that had been set aside as poorer tests. It grew a conducting nitride in 2 of 10 that did, and only from 450 °C. Of 28 that gave an oxide, another nitride or nothing, it wrongly grew the conductor in 11 (4 with that crowding), and nothing in 14. With O₂ or O₃ as the only co-reactant, all 12 processes of Co, Cu, Ni and W really gave oxides, but it gave the metal in 7. It was off by a mean 122 K (23% of the absolute temperature; +89 K with its sign) in 11 lowest reported temperatures of growth, most of all on the nitrides, against 79 K for guessing their median. In 11 temperatures of decomposition, many only bounds and none on Cu or Ni, it was off by 264 K (51%; +264 K), or 135 K (26%; +84 K) with graphite, against 66 K. Those figures count as 650 °C the 2 that didn't grow below that, and the 7 that didn't decompose (1 with graphite)."], "members": [{"member": "Co(CH2CHCH2)(CO)3", "note": "None up to 923 K in rev-vdW-DF2, r²SCAN+rVV10, optB88-vdW and RPBE. How much of it would form wasn't calculated. With no Hubbard U, rev-vdW-DF2 forms CoO from its elements with a static energy of -1.58 eV, 32% less in size than r²SCAN+rVV10's -2.33, so it may miss an oxide. The precursor's carbon has no sink in the model's main runs, so any that stays shuts the face, and limits the growth by assumption. A lack of deposition by the precursor alone, or a window's upper end, is therefore no sign that it's stable. In the other limit, if its carbon can also become graphite with no barrier, which may be too easy, the precursor alone first goes on depositing at 100 °C in rev-vdW-DF2. Only bare C atoms and chains become graphite, so any other fragments can jam the face, and delay that by over 100 K. Near or below the simulated amounts of C*, DFT's layers rebuild the face or react, so their saturation is unsure, and a real face may go on reacting."}, {"member": "Co(CO)3(NO)", "note": "None up to 923 K in optB88-vdW. In optB88-vdW it may lie at a temperature above 673 K whose equations couldn't be integrated. With shared crowding, 923 K. How much of it would form wasn't calculated. With no Hubbard U, rev-vdW-DF2 forms CoO from its elements with a static energy of -1.58 eV, 32% less in size than r²SCAN+rVV10's -2.33, so it may miss an oxide. At 150 °C in r²SCAN+rVV10; 275 to 350 °C in RPBE the deposit rises in step with the precursor's dose, though the precursor alone deposits almost nothing. That run has only the shared steps, and may crowd the precursor's own O, N or Si differently, so either result may be false. The precursor's carbon has no sink in the model's main runs, so any that stays shuts the face, and limits the growth by assumption. A lack of deposition by the precursor alone, or a window's upper end, is therefore no sign that it's stable. In the other limit, if its carbon can also become graphite with no barrier, which may be too easy, the precursor alone first goes on depositing at 225 °C in rev-vdW-DF2. Only bare C atoms and chains become graphite, so any other fragments can jam the face, and delay that by over 100 K.", "rev-vdW-DF2": 898.0, "RPBE": 498.0}, {"member": "Co(EtCp)2", "note": "None up to 923 K in rev-vdW-DF2, r²SCAN+rVV10, optB88-vdW and RPBE. With no Hubbard U, rev-vdW-DF2 forms CoO from its elements with a static energy of -1.58 eV, 32% less in size than r²SCAN+rVV10's -2.33, so it may miss an oxide. The precursor's carbon has no sink in the model's main runs, so any that stays shuts the face, and limits the growth by assumption. A lack of deposition by the precursor alone, or a window's upper end, is therefore no sign that it's stable. In the other limit, if its carbon can also become graphite with no barrier, which may be too easy, the precursor alone first goes on depositing at 200 °C in rev-vdW-DF2. Only bare C atoms and chains become graphite, so any other fragments can jam the face, and delay that by over 100 K. Near or below the simulated amounts of C*, DFT's layers rebuild the face or react, so their saturation is unsure, and a real face may go on reacting."}, {"member": "Co(Me-amd)2", "note": "None up to 923 K in rev-vdW-DF2, r²SCAN+rVV10, optB88-vdW and RPBE. The cycles already deposit from 348 K in r²SCAN+rVV10 (solid C), and only the favouring of that solid keeps this from counting. How much of it would form wasn't calculated. With no Hubbard U, rev-vdW-DF2 forms CoO from its elements with a static energy of -1.58 eV, 32% less in size than r²SCAN+rVV10's -2.33, so it may miss an oxide. The precursor's carbon has no sink in the model's main runs, so any that stays shuts the face, and limits the growth by assumption. A lack of deposition by the precursor alone, or a window's upper end, is therefore no sign that it's stable. In the other limit, if its carbon can also become graphite with no barrier, which may be too easy, the precursor alone first goes on depositing at 250 °C in rev-vdW-DF2. Only bare C atoms and chains become graphite, so any other fragments can jam the face, and delay that by over 100 K. Each functional takes free Co(Me-amd)2 at its own lowest spin, with 1 unpaired electron in rev-vdW-DF2, but 3 in r²SCAN+rVV10. On the face they all began from rev-vdW-DF2's spin, so one that favours another may bind it too weakly, by up to several tenths of an eV. Near or below the simulated amounts of C*, DFT's layers rebuild the face or react, so their saturation is unsure, and a real face may go on reacting."}, {"member": "Co(acac)2", "note": "None up to 923 K in rev-vdW-DF2, r²SCAN+rVV10, optB88-vdW and RPBE. With no Hubbard U, rev-vdW-DF2 forms CoO from its elements with a static energy of -1.58 eV, 32% less in size than r²SCAN+rVV10's -2.33, so it may miss an oxide. The precursor's carbon has no sink in the model's main runs, so any that stays shuts the face, and limits the growth by assumption. A lack of deposition by the precursor alone, or a window's upper end, is therefore no sign that it's stable. In the other limit, if its carbon can also become graphite with no barrier, which may be too easy, the precursor alone first goes on depositing at 150 °C in rev-vdW-DF2. Only bare C atoms and chains become graphite, so any other fragments can jam the face, and delay that by over 100 K. Each functional takes free Co(acac)2 at its own lowest spin, with 1 unpaired electron in rev-vdW-DF2, but 3 in r²SCAN+rVV10. On the face they all began from rev-vdW-DF2's spin, so one that favours another may bind it too weakly, by up to several tenths of an eV. Near or below the simulated amounts of C*, DFT's layers rebuild the face or react, so their saturation is unsure, and a real face may go on reacting."}, {"member": "Co(acac)3", "note": "None up to 923 K in rev-vdW-DF2, r²SCAN+rVV10, optB88-vdW and RPBE. With no Hubbard U, rev-vdW-DF2 forms CoO from its elements with a static energy of -1.58 eV, 32% less in size than r²SCAN+rVV10's -2.33, so it may miss an oxide. As the precursor lands, a ligand already lets go of much of its hold on the metal, so its binding includes that, and its first barriers aren't those of the whole molecule. Whether a search finds such a form is partly chance, and can make similar precursors' binding differ by over 2 eV. The precursor's carbon has no sink in the model's main runs, so any that stays shuts the face, and limits the growth by assumption. A lack of deposition by the precursor alone, or a window's upper end, is therefore no sign that it's stable. In the other limit, if its carbon can also become graphite with no barrier, which may be too easy, the precursor alone first goes on depositing at 175 °C in rev-vdW-DF2. Only bare C atoms and chains become graphite, so any other fragments can jam the face, and delay that by over 100 K. Near or below the simulated amounts of C*, DFT's layers rebuild the face or react, so their saturation is unsure, and a real face may go on reacting."}, {"member": "Co(iPr-amd)2", "note": "None up to 923 K in rev-vdW-DF2, r²SCAN+rVV10, optB88-vdW and RPBE. With no Hubbard U, rev-vdW-DF2 forms CoO from its elements with a static energy of -1.58 eV, 32% less in size than r²SCAN+rVV10's -2.33, so it may miss an oxide. As the precursor lands, a ligand already lets go of much of its hold on the metal, so its binding includes that, and its first barriers aren't those of the whole molecule. Whether a search finds such a form is partly chance, and can make similar precursors' binding differ by over 2 eV. The precursor's carbon has no sink in the model's main runs, so any that stays shuts the face, and limits the growth by assumption. A lack of deposition by the precursor alone, or a window's upper end, is therefore no sign that it's stable. In the other limit, if its carbon can also become graphite with no barrier, which may be too easy, the precursor alone first goes on depositing at 375 °C in rev-vdW-DF2. Only bare C atoms and chains become graphite, so any other fragments can jam the face, and delay that by over 100 K. Each functional takes free Co(iPr-amd)2 at its own lowest spin, with 1 unpaired electron in rev-vdW-DF2, but 3 in r²SCAN+rVV10 and 3 in RPBE. On the face they all began from rev-vdW-DF2's spin, so one that favours another may bind it too weakly, by up to several tenths of an eV. Near or below the simulated amounts of C*, DFT's layers rebuild the face or react, so their saturation is unsure, and a real face may go on reacting."}, {"member": "Co(tmeda)Cl2", "note": "None up to 923 K in rev-vdW-DF2, optB88-vdW and RPBE. With no Hubbard U, rev-vdW-DF2 forms CoO from its elements with a static energy of -1.58 eV, 32% less in size than r²SCAN+rVV10's -2.33, so it may miss an oxide. The precursor's carbon has no sink in the model's main runs, so any that stays shuts the face, and limits the growth by assumption. A lack of deposition by the precursor alone, or a window's upper end, is therefore no sign that it's stable. In the other limit, if its carbon can also become graphite with no barrier, which may be too easy, the precursor alone still stops up to 650 °C in rev-vdW-DF2. Other residues, or fragments that don't reach bare C, can still shut the face, so that is no sign of stability either.", "r²SCAN+rVV10": 823.0}, {"member": "Co2(CO)8", "note": "None up to 923 K in rev-vdW-DF2 and optB88-vdW. Perhaps lower in r²SCAN+rVV10 and RPBE. With shared crowding, 323 K. The cycles already deposit from 323 K in rev-vdW-DF2 (solid C) and 323 K in optB88-vdW (solid C), and only the favouring of that solid keeps this from counting. How much of it would form wasn't calculated. With no Hubbard U, rev-vdW-DF2 forms CoO from its elements with a static energy of -1.58 eV, 32% less in size than r²SCAN+rVV10's -2.33, so it may miss an oxide. The precursor's carbon has no sink in the model's main runs, so any that stays shuts the face, and limits the growth by assumption. A lack of deposition by the precursor alone, or a window's upper end, is therefore no sign that it's stable. In the other limit, if its carbon can also become graphite with no barrier, which may be too easy, the precursor alone first goes on depositing at 50 °C in rev-vdW-DF2. Only bare C atoms and chains become graphite, so any other fragments can jam the face, and delay that by over 100 K. Near or below the simulated amounts of C*, DFT's layers rebuild the face or react, so their saturation is unsure, and a real face may go on reacting.", "r²SCAN+rVV10": 323.0, "RPBE": 323.0}, {"member": "CoCl2", "note": "None up to 923 K in RPBE. For this halide the functionals may err downhill. rev-vdW-DF2's enthalpy of 1/2 [CoCl2]2(g) → Co(s) + Cl2(g) at 25 °C is 0.99 eV, 40% under ωB97M-V's 1.66 (which uses the metal's measured sublimation), and optB88-vdW's is near it. So their growth, above all by the precursor alone, may be false or begin too cold. With no Hubbard U, rev-vdW-DF2 forms CoO from its elements with a static energy of -1.58 eV, 32% less in size than r²SCAN+rVV10's -2.33, so it may miss an oxide. In rev-vdW-DF2 CoCl2's dose is over 10,000 times its vapour pressure at 50 to 225 °C, so it would probably just condense there. The model doesn't let it, so any growth there may be false.", "rev-vdW-DF2": 573.0, "r²SCAN+rVV10": 823.0, "optB88-vdW": 623.0}, {"member": "CoCp(CO)2", "note": "None up to 923 K in rev-vdW-DF2, r²SCAN+rVV10, optB88-vdW and RPBE. The cycles already deposit from 873 K in r²SCAN+rVV10 (solid C), and only the favouring of that solid keeps this from counting. How much of it would form wasn't calculated. With no Hubbard U, rev-vdW-DF2 forms CoO from its elements with a static energy of -1.58 eV, 32% less in size than r²SCAN+rVV10's -2.33, so it may miss an oxide. The precursor's carbon has no sink in the model's main runs, so any that stays shuts the face, and limits the growth by assumption. A lack of deposition by the precursor alone, or a window's upper end, is therefore no sign that it's stable. In the other limit, if its carbon can also become graphite with no barrier, which may be too easy, the precursor alone first goes on depositing at 225 °C in rev-vdW-DF2. Only bare C atoms and chains become graphite, so any other fragments can jam the face, and delay that by over 100 K. Near or below the simulated amounts of C*, DFT's layers rebuild the face or react, so their saturation is unsure, and a real face may go on reacting."}, {"member": "CoCp2", "note": "None up to 923 K in rev-vdW-DF2, r²SCAN+rVV10, optB88-vdW and RPBE. The cycles already deposit from 923 K in r²SCAN+rVV10 (solid C), and only the favouring of that solid keeps this from counting. How much of it would form wasn't calculated. With no Hubbard U, rev-vdW-DF2 forms CoO from its elements with a static energy of -1.58 eV, 32% less in size than r²SCAN+rVV10's -2.33, so it may miss an oxide. The precursor's carbon has no sink in the model's main runs, so any that stays shuts the face, and limits the growth by assumption. A lack of deposition by the precursor alone, or a window's upper end, is therefore no sign that it's stable. In the other limit, if its carbon can also become graphite with no barrier, which may be too easy, the precursor alone first goes on depositing at 200 °C in rev-vdW-DF2. Only bare C atoms and chains become graphite, so any other fragments can jam the face, and delay that by over 100 K. Near or below the simulated amounts of C*, DFT's layers rebuild the face or react, so their saturation is unsure, and a real face may go on reacting."}, {"member": "CoH(PF3)4", "note": "None up to 923 K in rev-vdW-DF2, r²SCAN+rVV10, optB88-vdW and RPBE. The cycles already deposit from 348 K in rev-vdW-DF2 (solid Co2P), 498 K in r²SCAN+rVV10 (solid Co2P) and 323 K in optB88-vdW (solid Co2P), and only the favouring of that solid keeps this from counting. How much of it would form wasn't calculated. With no Hubbard U, rev-vdW-DF2 forms CoO from its elements with a static energy of -1.58 eV, 32% less in size than r²SCAN+rVV10's -2.33, so it may miss an oxide. Growth counts as self-limited at 600 to 650 °C in r²SCAN+rVV10, though it's unlimited at a lower temperature. Only thresholds tell the two apart, so it may still rise in step with the dose. At 200 °C in r²SCAN+rVV10, where no growth is given, Co starts to deposit within 200 more cycles, though perhaps not as the pure film. A functional was run so long at one temperature at most, so growth may start late at others too. Near or below the simulated amounts of C*, DFT's layers rebuild the face or react, so their saturation is unsure, and a real face may go on reacting."}]}, {"quantity": "the lowest temperature at which the precursor by itself goes on depositing its metal, or a carbide, nitride, oxide or phosphide of it, in K", "methods_and_checks": ["Our own mean-field simulations of thermal ALD on one face of the film, every 25 °C from 50 to 650 °C, with rate constants from plane-wave DFT: rev-vdW-DF2's structures and vibrations, and each functional's single points. Doses are 10 Pa of the precursor for 2 s and 100 Pa of each co-reactant for 10 s. optB88-vdW is close kin to rev-vdW-DF2, and RPBE has no dispersion, which can give a molecule a false barrier to landing. The model has only the film's own surface and buries free carbon only where a quantity says so, so it can miss the decomposition that ends a real window. It assumes that by-products never return, so that an uphill cycle can run, that a dose of Si or B limits itself, and that just one layer of a compound film can react in a cycle, and mixes freely. It also assumes that H and a co-reactant's own species don't crowd the precursor's, though in DFT's layers they do. Many windows rest on that, so a note gives rev-vdW-DF2's value with shared crowding where it differs. Each cycle has its own list of steps, whose choice can change a carbon-bearing precursor's growth hundreds of times, and decide whether there is any. A full layer can jam, since a step's products need their whole size in it, which can give a false lack of growth. Growth can be very sensitive to those sizes: making one residue 7% smaller cut one cycle's a hundredfold, and giving fragments that differ only in H their own sizes, in place of one, moved some onsets by over 200 K, in several functionals alike. Growth counts as the film's where it's near its composition, the precursor doesn't go on depositing with its residues, and no one foreign solid stays favoured, with over one atom a nm² of its foreign elements on the face, through all the doses (in unlimited growth, the precursor's) of the last cycle, or of most of the last ones where they swing. One usually is after some dose, so a real film may be impure. Growth doesn't count as self-limited where a longer dose of the precursor, or of a co-reactant with Al or Zn, was found to raise the deposit steeply, to several layers. All four functionals put every checked deposition from a halide, a carbonyl or RuO4 too far uphill, by about half of its enthalpy's mean size, so a lack of growth, or etching, may be false even where they agree. This model missed our pass mark against published processes (70% of each outcome right, and temperatures within 50 K, better than guessing their median and 75% in order). So did an earlier version, whose cases guided its changes. It ran at its own doses, on flat faces, and is fitted to no case, but wasn't built blind to any. Growth counted, self-limited or not, at any temperature that the paper tried, unless one foreign solid stayed favoured. The figures are rev-vdW-DF2's. Its new cases are too few for a pass. Of 6 processes that grew the metal, it grew it in 3, but all of those are just old cases with one more dose. In 6 that grew an oxide or a nitride, it grew no metal, but nothing else either. For 7 precursors, its temperatures of decomposition were a mean 219 K from the published ones (42% of the absolute temperature; +162 K with its sign), or 120 K (23%; +40 K) if their carbon can become graphite, against 85 K for guessing their median. Many of the published ones are only upper bounds, and one is disputed. On the old cases, which are no test of the changes, it grew the metal in 19 of the 24 that did (RPBE in 4, and rev-vdW-DF2 in 2 if every adsorbate crowds every other), and wrongly in 3 of the 11 that didn't. It was off by 78 K (16%; +58 K) in 18 lowest reported temperatures of growth, against 47 K for guessing, and by 267 K (50%; +255 K) in 8 of decomposition, or 126 K (24%; +37 K) with graphite, against 86 K. Temperatures outside 50 to 650 °C count as those ends, and without graphite 9 of the 15 precursors didn't decompose below 650 °C. Most of the processes that grew the metal burn the ligands of Ru, Rh or Ir, and none confirms the model's growth from a chloride, or of a silicide or an aluminide. The model also missed our pass mark on published processes for Co, Cu, Ni, Pt, W and four nitrides, with no silicide or aluminide among them. They were listed beforehand, but the model was then changed after runs on closely related cycles, and a few weren't calculated. In rev-vdW-DF2 it grew the metal in 13 of 15 that did (7 if every adsorbate crowds every other, and 4 in RPBE), though two of those were only a Cu precursor's own decomposition. The count stayed at 13 until more of nitrogen's steps were added, which made it 14, but that came after these results had been seen, so the gain is no test. It grew the metal in just 2 of 12 more that had been set aside as poorer tests. It grew a conducting nitride in 2 of 10 that did, and only from 450 °C. Of 28 that gave an oxide, another nitride or nothing, it wrongly grew the conductor in 11 (4 with that crowding), and nothing in 14. With O₂ or O₃ as the only co-reactant, all 12 processes of Co, Cu, Ni and W really gave oxides, but it gave the metal in 7. It was off by a mean 122 K (23% of the absolute temperature; +89 K with its sign) in 11 lowest reported temperatures of growth, most of all on the nitrides, against 79 K for guessing their median. In 11 temperatures of decomposition, many only bounds and none on Cu or Ni, it was off by 264 K (51%; +264 K), or 135 K (26%; +84 K) with graphite, against 66 K. Those figures count as 650 °C the 2 that didn't grow below that, and the 7 that didn't decompose (1 with graphite)."], "members": [{"member": "Co(CH2CHCH2)(CO)3", "note": "No temperature can be given in rev-vdW-DF2, optB88-vdW and RPBE. With shared crowding, 748 K. With no Hubbard U, rev-vdW-DF2 forms CoO from its elements with a static energy of -1.58 eV, 32% less in size than r²SCAN+rVV10's -2.33, so it may miss an oxide. The precursor's carbon has no sink in the model's main runs, so any that stays shuts the face, and limits the growth by assumption. A lack of deposition by the precursor alone, or a window's upper end, is therefore no sign that it's stable. In the other limit, if its carbon can also become graphite with no barrier, which may be too easy, the precursor alone first goes on depositing at 100 °C in rev-vdW-DF2. Only bare C atoms and chains become graphite, so any other fragments can jam the face, and delay that by over 100 K. Near or below the simulated amounts of C*, DFT's layers rebuild the face or react, so their saturation is unsure, and a real face may go on reacting."}, {"member": "Co(CO)3(NO)", "note": "No temperature can be given in RPBE. With no Hubbard U, rev-vdW-DF2 forms CoO from its elements with a static energy of -1.58 eV, 32% less in size than r²SCAN+rVV10's -2.33, so it may miss an oxide. At 150 °C in r²SCAN+rVV10; 275 to 350 °C in RPBE the deposit rises in step with the precursor's dose, though the precursor alone deposits almost nothing. That run has only the shared steps, and may crowd the precursor's own O, N or Si differently, so either result may be false. The precursor's carbon has no sink in the model's main runs, so any that stays shuts the face, and limits the growth by assumption. A lack of deposition by the precursor alone, or a window's upper end, is therefore no sign that it's stable. In the other limit, if its carbon can also become graphite with no barrier, which may be too easy, the precursor alone first goes on depositing at 225 °C in rev-vdW-DF2. Only bare C atoms and chains become graphite, so any other fragments can jam the face, and delay that by over 100 K.", "rev-vdW-DF2": 498.0, "r²SCAN+rVV10": 448.0, "optB88-vdW": 498.0}, {"member": "Co(EtCp)2", "note": "No temperature can be given in rev-vdW-DF2, r²SCAN+rVV10, optB88-vdW and RPBE. The precursor's carbon has no sink in the model's main runs, so any that stays shuts the face, and limits the growth by assumption. A lack of deposition by the precursor alone, or a window's upper end, is therefore no sign that it's stable. In the other limit, if its carbon can also become graphite with no barrier, which may be too easy, the precursor alone first goes on depositing at 200 °C in rev-vdW-DF2. Only bare C atoms and chains become graphite, so any other fragments can jam the face, and delay that by over 100 K. Near or below the simulated amounts of C*, DFT's layers rebuild the face or react, so their saturation is unsure, and a real face may go on reacting."}, {"member": "Co(Me-amd)2", "note": "No temperature can be given in rev-vdW-DF2, r²SCAN+rVV10, optB88-vdW and RPBE. The precursor's carbon has no sink in the model's main runs, so any that stays shuts the face, and limits the growth by assumption. A lack of deposition by the precursor alone, or a window's upper end, is therefore no sign that it's stable. In the other limit, if its carbon can also become graphite with no barrier, which may be too easy, the precursor alone first goes on depositing at 250 °C in rev-vdW-DF2. Only bare C atoms and chains become graphite, so any other fragments can jam the face, and delay that by over 100 K. Each functional takes free Co(Me-amd)2 at its own lowest spin, with 1 unpaired electron in rev-vdW-DF2, but 3 in r²SCAN+rVV10. On the face they all began from rev-vdW-DF2's spin, so one that favours another may bind it too weakly, by up to several tenths of an eV. Near or below the simulated amounts of C*, DFT's layers rebuild the face or react, so their saturation is unsure, and a real face may go on reacting."}, {"member": "Co(acac)2", "note": "No temperature can be given in rev-vdW-DF2, r²SCAN+rVV10, optB88-vdW and RPBE. With no Hubbard U, rev-vdW-DF2 forms CoO from its elements with a static energy of -1.58 eV, 32% less in size than r²SCAN+rVV10's -2.33, so it may miss an oxide. The precursor's carbon has no sink in the model's main runs, so any that stays shuts the face, and limits the growth by assumption. A lack of deposition by the precursor alone, or a window's upper end, is therefore no sign that it's stable. In the other limit, if its carbon can also become graphite with no barrier, which may be too easy, the precursor alone first goes on depositing at 150 °C in rev-vdW-DF2. Only bare C atoms and chains become graphite, so any other fragments can jam the face, and delay that by over 100 K. Each functional takes free Co(acac)2 at its own lowest spin, with 1 unpaired electron in rev-vdW-DF2, but 3 in r²SCAN+rVV10. On the face they all began from rev-vdW-DF2's spin, so one that favours another may bind it too weakly, by up to several tenths of an eV. Near or below the simulated amounts of C*, DFT's layers rebuild the face or react, so their saturation is unsure, and a real face may go on reacting."}, {"member": "Co(acac)3", "note": "No temperature can be given in rev-vdW-DF2, r²SCAN+rVV10, optB88-vdW and RPBE. With no Hubbard U, rev-vdW-DF2 forms CoO from its elements with a static energy of -1.58 eV, 32% less in size than r²SCAN+rVV10's -2.33, so it may miss an oxide. As the precursor lands, a ligand already lets go of much of its hold on the metal, so its binding includes that, and its first barriers aren't those of the whole molecule. Whether a search finds such a form is partly chance, and can make similar precursors' binding differ by over 2 eV. The precursor's carbon has no sink in the model's main runs, so any that stays shuts the face, and limits the growth by assumption. A lack of deposition by the precursor alone, or a window's upper end, is therefore no sign that it's stable. In the other limit, if its carbon can also become graphite with no barrier, which may be too easy, the precursor alone first goes on depositing at 175 °C in rev-vdW-DF2. Only bare C atoms and chains become graphite, so any other fragments can jam the face, and delay that by over 100 K. Near or below the simulated amounts of C*, DFT's layers rebuild the face or react, so their saturation is unsure, and a real face may go on reacting."}, {"member": "Co(iPr-amd)2", "note": "No temperature can be given in rev-vdW-DF2, r²SCAN+rVV10, optB88-vdW and RPBE. As the precursor lands, a ligand already lets go of much of its hold on the metal, so its binding includes that, and its first barriers aren't those of the whole molecule. Whether a search finds such a form is partly chance, and can make similar precursors' binding differ by over 2 eV. The precursor's carbon has no sink in the model's main runs, so any that stays shuts the face, and limits the growth by assumption. A lack of deposition by the precursor alone, or a window's upper end, is therefore no sign that it's stable. In the other limit, if its carbon can also become graphite with no barrier, which may be too easy, the precursor alone first goes on depositing at 375 °C in rev-vdW-DF2. Only bare C atoms and chains become graphite, so any other fragments can jam the face, and delay that by over 100 K. Each functional takes free Co(iPr-amd)2 at its own lowest spin, with 1 unpaired electron in rev-vdW-DF2, but 3 in r²SCAN+rVV10 and 3 in RPBE. On the face they all began from rev-vdW-DF2's spin, so one that favours another may bind it too weakly, by up to several tenths of an eV. Near or below the simulated amounts of C*, DFT's layers rebuild the face or react, so their saturation is unsure, and a real face may go on reacting."}, {"member": "Co(tmeda)Cl2", "note": "No temperature can be given in rev-vdW-DF2, r²SCAN+rVV10, optB88-vdW and RPBE. The precursor's carbon has no sink in the model's main runs, so any that stays shuts the face, and limits the growth by assumption. A lack of deposition by the precursor alone, or a window's upper end, is therefore no sign that it's stable. In the other limit, if its carbon can also become graphite with no barrier, which may be too easy, the precursor alone still stops up to 650 °C in rev-vdW-DF2. Other residues, or fragments that don't reach bare C, can still shut the face, so that is no sign of stability either."}, {"member": "Co2(CO)8", "note": "Perhaps lower in rev-vdW-DF2, r²SCAN+rVV10, optB88-vdW and RPBE. With no Hubbard U, rev-vdW-DF2 forms CoO from its elements with a static energy of -1.58 eV, 32% less in size than r²SCAN+rVV10's -2.33, so it may miss an oxide. The precursor's carbon has no sink in the model's main runs, so any that stays shuts the face, and limits the growth by assumption. A lack of deposition by the precursor alone, or a window's upper end, is therefore no sign that it's stable. In the other limit, if its carbon can also become graphite with no barrier, which may be too easy, the precursor alone first goes on depositing at 50 °C in rev-vdW-DF2. Only bare C atoms and chains become graphite, so any other fragments can jam the face, and delay that by over 100 K. Near or below the simulated amounts of C*, DFT's layers rebuild the face or react, so their saturation is unsure, and a real face may go on reacting.", "rev-vdW-DF2": 323.0, "r²SCAN+rVV10": 323.0, "optB88-vdW": 323.0, "RPBE": 323.0}, {"member": "CoCl2", "note": "None up to 923 K in r²SCAN+rVV10 and RPBE. For this halide the functionals may err downhill. rev-vdW-DF2's enthalpy of 1/2 [CoCl2]2(g) → Co(s) + Cl2(g) at 25 °C is 0.99 eV, 40% under ωB97M-V's 1.66 (which uses the metal's measured sublimation), and optB88-vdW's is near it. So their growth, above all by the precursor alone, may be false or begin too cold. In rev-vdW-DF2 CoCl2's dose is over 10,000 times its vapour pressure at 50 to 225 °C, so it would probably just condense there. The model doesn't let it, so any growth there may be false.", "rev-vdW-DF2": 573.0, "optB88-vdW": 623.0}, {"member": "CoCp(CO)2", "note": "No temperature can be given in rev-vdW-DF2, r²SCAN+rVV10, optB88-vdW and RPBE. With no Hubbard U, rev-vdW-DF2 forms CoO from its elements with a static energy of -1.58 eV, 32% less in size than r²SCAN+rVV10's -2.33, so it may miss an oxide. The precursor's carbon has no sink in the model's main runs, so any that stays shuts the face, and limits the growth by assumption. A lack of deposition by the precursor alone, or a window's upper end, is therefore no sign that it's stable. In the other limit, if its carbon can also become graphite with no barrier, which may be too easy, the precursor alone first goes on depositing at 225 °C in rev-vdW-DF2. Only bare C atoms and chains become graphite, so any other fragments can jam the face, and delay that by over 100 K. Near or below the simulated amounts of C*, DFT's layers rebuild the face or react, so their saturation is unsure, and a real face may go on reacting."}, {"member": "CoCp2", "note": "No temperature can be given in rev-vdW-DF2, r²SCAN+rVV10, optB88-vdW and RPBE. The precursor's carbon has no sink in the model's main runs, so any that stays shuts the face, and limits the growth by assumption. A lack of deposition by the precursor alone, or a window's upper end, is therefore no sign that it's stable. In the other limit, if its carbon can also become graphite with no barrier, which may be too easy, the precursor alone first goes on depositing at 200 °C in rev-vdW-DF2. Only bare C atoms and chains become graphite, so any other fragments can jam the face, and delay that by over 100 K. Near or below the simulated amounts of C*, DFT's layers rebuild the face or react, so their saturation is unsure, and a real face may go on reacting."}, {"member": "CoH(PF3)4", "note": "None up to 923 K in RPBE. Perhaps lower in optB88-vdW.", "rev-vdW-DF2": 348.0, "r²SCAN+rVV10": 573.0, "optB88-vdW": 323.0}]}, {"quantity": "the lowest temperature at which one dose of the precursor by itself leaves a C atom a nm² in broken ligands, in K", "methods_and_checks": ["Our own mean-field simulations of thermal ALD on one face of the film, every 25 °C from 50 to 650 °C, with rate constants from plane-wave DFT: rev-vdW-DF2's structures and vibrations, and each functional's single points. Doses are 10 Pa of the precursor for 2 s and 100 Pa of each co-reactant for 10 s. optB88-vdW is close kin to rev-vdW-DF2, and RPBE has no dispersion, which can give a molecule a false barrier to landing. The model has only the film's own surface and buries free carbon only where a quantity says so, so it can miss the decomposition that ends a real window. It assumes that by-products never return, so that an uphill cycle can run, that a dose of Si or B limits itself, and that just one layer of a compound film can react in a cycle, and mixes freely. It also assumes that H and a co-reactant's own species don't crowd the precursor's, though in DFT's layers they do. Many windows rest on that, so a note gives rev-vdW-DF2's value with shared crowding where it differs. Each cycle has its own list of steps, whose choice can change a carbon-bearing precursor's growth hundreds of times, and decide whether there is any. A full layer can jam, since a step's products need their whole size in it, which can give a false lack of growth. Growth can be very sensitive to those sizes: making one residue 7% smaller cut one cycle's a hundredfold, and giving fragments that differ only in H their own sizes, in place of one, moved some onsets by over 200 K, in several functionals alike. Growth counts as the film's where it's near its composition, the precursor doesn't go on depositing with its residues, and no one foreign solid stays favoured, with over one atom a nm² of its foreign elements on the face, through all the doses (in unlimited growth, the precursor's) of the last cycle, or of most of the last ones where they swing. One usually is after some dose, so a real film may be impure. Growth doesn't count as self-limited where a longer dose of the precursor, or of a co-reactant with Al or Zn, was found to raise the deposit steeply, to several layers. All four functionals put every checked deposition from a halide, a carbonyl or RuO4 too far uphill, by about half of its enthalpy's mean size, so a lack of growth, or etching, may be false even where they agree. This model missed our pass mark against published processes (70% of each outcome right, and temperatures within 50 K, better than guessing their median and 75% in order). So did an earlier version, whose cases guided its changes. It ran at its own doses, on flat faces, and is fitted to no case, but wasn't built blind to any. Growth counted, self-limited or not, at any temperature that the paper tried, unless one foreign solid stayed favoured. The figures are rev-vdW-DF2's. Its new cases are too few for a pass. Of 6 processes that grew the metal, it grew it in 3, but all of those are just old cases with one more dose. In 6 that grew an oxide or a nitride, it grew no metal, but nothing else either. For 7 precursors, its temperatures of decomposition were a mean 219 K from the published ones (42% of the absolute temperature; +162 K with its sign), or 120 K (23%; +40 K) if their carbon can become graphite, against 85 K for guessing their median. Many of the published ones are only upper bounds, and one is disputed. On the old cases, which are no test of the changes, it grew the metal in 19 of the 24 that did (RPBE in 4, and rev-vdW-DF2 in 2 if every adsorbate crowds every other), and wrongly in 3 of the 11 that didn't. It was off by 78 K (16%; +58 K) in 18 lowest reported temperatures of growth, against 47 K for guessing, and by 267 K (50%; +255 K) in 8 of decomposition, or 126 K (24%; +37 K) with graphite, against 86 K. Temperatures outside 50 to 650 °C count as those ends, and without graphite 9 of the 15 precursors didn't decompose below 650 °C. Most of the processes that grew the metal burn the ligands of Ru, Rh or Ir, and none confirms the model's growth from a chloride, or of a silicide or an aluminide. The model also missed our pass mark on published processes for Co, Cu, Ni, Pt, W and four nitrides, with no silicide or aluminide among them. They were listed beforehand, but the model was then changed after runs on closely related cycles, and a few weren't calculated. In rev-vdW-DF2 it grew the metal in 13 of 15 that did (7 if every adsorbate crowds every other, and 4 in RPBE), though two of those were only a Cu precursor's own decomposition. The count stayed at 13 until more of nitrogen's steps were added, which made it 14, but that came after these results had been seen, so the gain is no test. It grew the metal in just 2 of 12 more that had been set aside as poorer tests. It grew a conducting nitride in 2 of 10 that did, and only from 450 °C. Of 28 that gave an oxide, another nitride or nothing, it wrongly grew the conductor in 11 (4 with that crowding), and nothing in 14. With O₂ or O₃ as the only co-reactant, all 12 processes of Co, Cu, Ni and W really gave oxides, but it gave the metal in 7. It was off by a mean 122 K (23% of the absolute temperature; +89 K with its sign) in 11 lowest reported temperatures of growth, most of all on the nitrides, against 79 K for guessing their median. In 11 temperatures of decomposition, many only bounds and none on Cu or Ni, it was off by 264 K (51%; +264 K), or 135 K (26%; +84 K) with graphite, against 66 K. Those figures count as 650 °C the 2 that didn't grow below that, and the 7 that didn't decompose (1 with graphite)."], "members": [{"member": "Co(CH2CHCH2)(CO)3", "note": "Perhaps lower in rev-vdW-DF2, r²SCAN+rVV10, optB88-vdW and RPBE. With no Hubbard U, rev-vdW-DF2 forms CoO from its elements with a static energy of -1.58 eV, 32% less in size than r²SCAN+rVV10's -2.33, so it may miss an oxide. The precursor's carbon has no sink in the model's main runs, so any that stays shuts the face, and limits the growth by assumption. A lack of deposition by the precursor alone, or a window's upper end, is therefore no sign that it's stable. In the other limit, if its carbon can also become graphite with no barrier, which may be too easy, the precursor alone first goes on depositing at 100 °C in rev-vdW-DF2. Only bare C atoms and chains become graphite, so any other fragments can jam the face, and delay that by over 100 K. Near or below the simulated amounts of C*, DFT's layers rebuild the face or react, so their saturation is unsure, and a real face may go on reacting.", "rev-vdW-DF2": 323.0, "r²SCAN+rVV10": 323.0, "optB88-vdW": 323.0, "RPBE": 323.0}, {"member": "Co(CO)3(NO)", "note": "None up to 923 K in rev-vdW-DF2, r²SCAN+rVV10, optB88-vdW and RPBE. In optB88-vdW it may lie at a temperature above 673 K whose equations couldn't be integrated. With no Hubbard U, rev-vdW-DF2 forms CoO from its elements with a static energy of -1.58 eV, 32% less in size than r²SCAN+rVV10's -2.33, so it may miss an oxide. At 150 °C in r²SCAN+rVV10; 275 to 350 °C in RPBE the deposit rises in step with the precursor's dose, though the precursor alone deposits almost nothing. That run has only the shared steps, and may crowd the precursor's own O, N or Si differently, so either result may be false. The precursor's carbon has no sink in the model's main runs, so any that stays shuts the face, and limits the growth by assumption. A lack of deposition by the precursor alone, or a window's upper end, is therefore no sign that it's stable. In the other limit, if its carbon can also become graphite with no barrier, which may be too easy, the precursor alone first goes on depositing at 225 °C in rev-vdW-DF2. Only bare C atoms and chains become graphite, so any other fragments can jam the face, and delay that by over 100 K."}, {"member": "Co(EtCp)2", "note": "None up to 923 K in RPBE. Perhaps lower in rev-vdW-DF2, r²SCAN+rVV10 and optB88-vdW. The precursor's carbon has no sink in the model's main runs, so any that stays shuts the face, and limits the growth by assumption. A lack of deposition by the precursor alone, or a window's upper end, is therefore no sign that it's stable. In the other limit, if its carbon can also become graphite with no barrier, which may be too easy, the precursor alone first goes on depositing at 200 °C in rev-vdW-DF2. Only bare C atoms and chains become graphite, so any other fragments can jam the face, and delay that by over 100 K. Near or below the simulated amounts of C*, DFT's layers rebuild the face or react, so their saturation is unsure, and a real face may go on reacting.", "rev-vdW-DF2": 323.0, "r²SCAN+rVV10": 323.0, "optB88-vdW": 323.0}, {"member": "Co(Me-amd)2", "note": "None up to 923 K in RPBE. Perhaps lower in rev-vdW-DF2, r²SCAN+rVV10 and optB88-vdW. The precursor's carbon has no sink in the model's main runs, so any that stays shuts the face, and limits the growth by assumption. A lack of deposition by the precursor alone, or a window's upper end, is therefore no sign that it's stable. In the other limit, if its carbon can also become graphite with no barrier, which may be too easy, the precursor alone first goes on depositing at 250 °C in rev-vdW-DF2. Only bare C atoms and chains become graphite, so any other fragments can jam the face, and delay that by over 100 K. Each functional takes free Co(Me-amd)2 at its own lowest spin, with 1 unpaired electron in rev-vdW-DF2, but 3 in r²SCAN+rVV10. On the face they all began from rev-vdW-DF2's spin, so one that favours another may bind it too weakly, by up to several tenths of an eV. Near or below the simulated amounts of C*, DFT's layers rebuild the face or react, so their saturation is unsure, and a real face may go on reacting.", "rev-vdW-DF2": 323.0, "r²SCAN+rVV10": 323.0, "optB88-vdW": 323.0}, {"member": "Co(acac)2", "note": "None up to 923 K in RPBE. Perhaps lower in rev-vdW-DF2, r²SCAN+rVV10 and optB88-vdW. With no Hubbard U, rev-vdW-DF2 forms CoO from its elements with a static energy of -1.58 eV, 32% less in size than r²SCAN+rVV10's -2.33, so it may miss an oxide. The precursor's carbon has no sink in the model's main runs, so any that stays shuts the face, and limits the growth by assumption. A lack of deposition by the precursor alone, or a window's upper end, is therefore no sign that it's stable. In the other limit, if its carbon can also become graphite with no barrier, which may be too easy, the precursor alone first goes on depositing at 150 °C in rev-vdW-DF2. Only bare C atoms and chains become graphite, so any other fragments can jam the face, and delay that by over 100 K. Each functional takes free Co(acac)2 at its own lowest spin, with 1 unpaired electron in rev-vdW-DF2, but 3 in r²SCAN+rVV10. On the face they all began from rev-vdW-DF2's spin, so one that favours another may bind it too weakly, by up to several tenths of an eV. Near or below the simulated amounts of C*, DFT's layers rebuild the face or react, so their saturation is unsure, and a real face may go on reacting.", "rev-vdW-DF2": 323.0, "r²SCAN+rVV10": 323.0, "optB88-vdW": 323.0}, {"member": "Co(acac)3", "note": "None up to 923 K in RPBE. Perhaps lower in rev-vdW-DF2, r²SCAN+rVV10 and optB88-vdW. With no Hubbard U, rev-vdW-DF2 forms CoO from its elements with a static energy of -1.58 eV, 32% less in size than r²SCAN+rVV10's -2.33, so it may miss an oxide. As the precursor lands, a ligand already lets go of much of its hold on the metal, so its binding includes that, and its first barriers aren't those of the whole molecule. Whether a search finds such a form is partly chance, and can make similar precursors' binding differ by over 2 eV. The precursor's carbon has no sink in the model's main runs, so any that stays shuts the face, and limits the growth by assumption. A lack of deposition by the precursor alone, or a window's upper end, is therefore no sign that it's stable. In the other limit, if its carbon can also become graphite with no barrier, which may be too easy, the precursor alone first goes on depositing at 175 °C in rev-vdW-DF2. Only bare C atoms and chains become graphite, so any other fragments can jam the face, and delay that by over 100 K. Near or below the simulated amounts of C*, DFT's layers rebuild the face or react, so their saturation is unsure, and a real face may go on reacting.", "rev-vdW-DF2": 323.0, "r²SCAN+rVV10": 323.0, "optB88-vdW": 323.0}, {"member": "Co(iPr-amd)2", "note": "None up to 923 K in RPBE. Perhaps lower in rev-vdW-DF2, r²SCAN+rVV10 and optB88-vdW. As the precursor lands, a ligand already lets go of much of its hold on the metal, so its binding includes that, and its first barriers aren't those of the whole molecule. Whether a search finds such a form is partly chance, and can make similar precursors' binding differ by over 2 eV. The precursor's carbon has no sink in the model's main runs, so any that stays shuts the face, and limits the growth by assumption. A lack of deposition by the precursor alone, or a window's upper end, is therefore no sign that it's stable. In the other limit, if its carbon can also become graphite with no barrier, which may be too easy, the precursor alone first goes on depositing at 375 °C in rev-vdW-DF2. Only bare C atoms and chains become graphite, so any other fragments can jam the face, and delay that by over 100 K. Each functional takes free Co(iPr-amd)2 at its own lowest spin, with 1 unpaired electron in rev-vdW-DF2, but 3 in r²SCAN+rVV10 and 3 in RPBE. On the face they all began from rev-vdW-DF2's spin, so one that favours another may bind it too weakly, by up to several tenths of an eV. Near or below the simulated amounts of C*, DFT's layers rebuild the face or react, so their saturation is unsure, and a real face may go on reacting.", "rev-vdW-DF2": 323.0, "r²SCAN+rVV10": 323.0, "optB88-vdW": 323.0}, {"member": "Co(tmeda)Cl2", "note": "None up to 923 K in RPBE. The precursor's carbon has no sink in the model's main runs, so any that stays shuts the face, and limits the growth by assumption. A lack of deposition by the precursor alone, or a window's upper end, is therefore no sign that it's stable. In the other limit, if its carbon can also become graphite with no barrier, which may be too easy, the precursor alone still stops up to 650 °C in rev-vdW-DF2. Other residues, or fragments that don't reach bare C, can still shut the face, so that is no sign of stability either.", "r²SCAN+rVV10": 498.0}, {"member": "Co2(CO)8", "note": "None up to 923 K in rev-vdW-DF2, r²SCAN+rVV10, optB88-vdW and RPBE. With no Hubbard U, rev-vdW-DF2 forms CoO from its elements with a static energy of -1.58 eV, 32% less in size than r²SCAN+rVV10's -2.33, so it may miss an oxide. The precursor's carbon has no sink in the model's main runs, so any that stays shuts the face, and limits the growth by assumption. A lack of deposition by the precursor alone, or a window's upper end, is therefore no sign that it's stable. In the other limit, if its carbon can also become graphite with no barrier, which may be too easy, the precursor alone first goes on depositing at 50 °C in rev-vdW-DF2. Only bare C atoms and chains become graphite, so any other fragments can jam the face, and delay that by over 100 K. Near or below the simulated amounts of C*, DFT's layers rebuild the face or react, so their saturation is unsure, and a real face may go on reacting."}, {"member": "CoCp(CO)2", "note": "Perhaps lower in rev-vdW-DF2, r²SCAN+rVV10 and optB88-vdW. With no Hubbard U, rev-vdW-DF2 forms CoO from its elements with a static energy of -1.58 eV, 32% less in size than r²SCAN+rVV10's -2.33, so it may miss an oxide. The precursor's carbon has no sink in the model's main runs, so any that stays shuts the face, and limits the growth by assumption. A lack of deposition by the precursor alone, or a window's upper end, is therefore no sign that it's stable. In the other limit, if its carbon can also become graphite with no barrier, which may be too easy, the precursor alone first goes on depositing at 225 °C in rev-vdW-DF2. Only bare C atoms and chains become graphite, so any other fragments can jam the face, and delay that by over 100 K. Near or below the simulated amounts of C*, DFT's layers rebuild the face or react, so their saturation is unsure, and a real face may go on reacting.", "rev-vdW-DF2": 323.0, "r²SCAN+rVV10": 323.0, "optB88-vdW": 323.0, "RPBE": 423.0}, {"member": "CoCp2", "note": "None up to 923 K in RPBE. Perhaps lower in rev-vdW-DF2, r²SCAN+rVV10 and optB88-vdW. The precursor's carbon has no sink in the model's main runs, so any that stays shuts the face, and limits the growth by assumption. A lack of deposition by the precursor alone, or a window's upper end, is therefore no sign that it's stable. In the other limit, if its carbon can also become graphite with no barrier, which may be too easy, the precursor alone first goes on depositing at 200 °C in rev-vdW-DF2. Only bare C atoms and chains become graphite, so any other fragments can jam the face, and delay that by over 100 K. Near or below the simulated amounts of C*, DFT's layers rebuild the face or react, so their saturation is unsure, and a real face may go on reacting.", "rev-vdW-DF2": 323.0, "r²SCAN+rVV10": 323.0, "optB88-vdW": 323.0}]}, {"quantity": "the lowest temperature at which the precursor by itself goes on depositing if its carbon can also become graphite with no barrier, in K", "methods_and_checks": ["Our own mean-field simulations of thermal ALD on one face of the film, every 25 °C from 50 to 650 °C, with rate constants from plane-wave DFT: rev-vdW-DF2's structures and vibrations, and each functional's single points. Doses are 10 Pa of the precursor for 2 s and 100 Pa of each co-reactant for 10 s. optB88-vdW is close kin to rev-vdW-DF2, and RPBE has no dispersion, which can give a molecule a false barrier to landing. The model has only the film's own surface and buries free carbon only where a quantity says so, so it can miss the decomposition that ends a real window. It assumes that by-products never return, so that an uphill cycle can run, that a dose of Si or B limits itself, and that just one layer of a compound film can react in a cycle, and mixes freely. It also assumes that H and a co-reactant's own species don't crowd the precursor's, though in DFT's layers they do. Many windows rest on that, so a note gives rev-vdW-DF2's value with shared crowding where it differs. Each cycle has its own list of steps, whose choice can change a carbon-bearing precursor's growth hundreds of times, and decide whether there is any. A full layer can jam, since a step's products need their whole size in it, which can give a false lack of growth. Growth can be very sensitive to those sizes: making one residue 7% smaller cut one cycle's a hundredfold, and giving fragments that differ only in H their own sizes, in place of one, moved some onsets by over 200 K, in several functionals alike. Growth counts as the film's where it's near its composition, the precursor doesn't go on depositing with its residues, and no one foreign solid stays favoured, with over one atom a nm² of its foreign elements on the face, through all the doses (in unlimited growth, the precursor's) of the last cycle, or of most of the last ones where they swing. One usually is after some dose, so a real film may be impure. Growth doesn't count as self-limited where a longer dose of the precursor, or of a co-reactant with Al or Zn, was found to raise the deposit steeply, to several layers. All four functionals put every checked deposition from a halide, a carbonyl or RuO4 too far uphill, by about half of its enthalpy's mean size, so a lack of growth, or etching, may be false even where they agree. This model missed our pass mark against published processes (70% of each outcome right, and temperatures within 50 K, better than guessing their median and 75% in order). So did an earlier version, whose cases guided its changes. It ran at its own doses, on flat faces, and is fitted to no case, but wasn't built blind to any. Growth counted, self-limited or not, at any temperature that the paper tried, unless one foreign solid stayed favoured. The figures are rev-vdW-DF2's. Its new cases are too few for a pass. Of 6 processes that grew the metal, it grew it in 3, but all of those are just old cases with one more dose. In 6 that grew an oxide or a nitride, it grew no metal, but nothing else either. For 7 precursors, its temperatures of decomposition were a mean 219 K from the published ones (42% of the absolute temperature; +162 K with its sign), or 120 K (23%; +40 K) if their carbon can become graphite, against 85 K for guessing their median. Many of the published ones are only upper bounds, and one is disputed. On the old cases, which are no test of the changes, it grew the metal in 19 of the 24 that did (RPBE in 4, and rev-vdW-DF2 in 2 if every adsorbate crowds every other), and wrongly in 3 of the 11 that didn't. It was off by 78 K (16%; +58 K) in 18 lowest reported temperatures of growth, against 47 K for guessing, and by 267 K (50%; +255 K) in 8 of decomposition, or 126 K (24%; +37 K) with graphite, against 86 K. Temperatures outside 50 to 650 °C count as those ends, and without graphite 9 of the 15 precursors didn't decompose below 650 °C. Most of the processes that grew the metal burn the ligands of Ru, Rh or Ir, and none confirms the model's growth from a chloride, or of a silicide or an aluminide. The model also missed our pass mark on published processes for Co, Cu, Ni, Pt, W and four nitrides, with no silicide or aluminide among them. They were listed beforehand, but the model was then changed after runs on closely related cycles, and a few weren't calculated. In rev-vdW-DF2 it grew the metal in 13 of 15 that did (7 if every adsorbate crowds every other, and 4 in RPBE), though two of those were only a Cu precursor's own decomposition. The count stayed at 13 until more of nitrogen's steps were added, which made it 14, but that came after these results had been seen, so the gain is no test. It grew the metal in just 2 of 12 more that had been set aside as poorer tests. It grew a conducting nitride in 2 of 10 that did, and only from 450 °C. Of 28 that gave an oxide, another nitride or nothing, it wrongly grew the conductor in 11 (4 with that crowding), and nothing in 14. With O₂ or O₃ as the only co-reactant, all 12 processes of Co, Cu, Ni and W really gave oxides, but it gave the metal in 7. It was off by a mean 122 K (23% of the absolute temperature; +89 K with its sign) in 11 lowest reported temperatures of growth, most of all on the nitrides, against 79 K for guessing their median. In 11 temperatures of decomposition, many only bounds and none on Cu or Ni, it was off by 264 K (51%; +264 K), or 135 K (26%; +84 K) with graphite, against 66 K. Those figures count as 650 °C the 2 that didn't grow below that, and the 7 that didn't decompose (1 with graphite)."], "members": [{"member": "Co(CH2CHCH2)(CO)3", "note": "With shared crowding, 423 K. With no Hubbard U, rev-vdW-DF2 forms CoO from its elements with a static energy of -1.58 eV, 32% less in size than r²SCAN+rVV10's -2.33, so it may miss an oxide. The precursor's carbon has no sink in the model's main runs, so any that stays shuts the face, and limits the growth by assumption. A lack of deposition by the precursor alone, or a window's upper end, is therefore no sign that it's stable. In the other limit, if its carbon can also become graphite with no barrier, which may be too easy, the precursor alone first goes on depositing at 100 °C in rev-vdW-DF2. Only bare C atoms and chains become graphite, so any other fragments can jam the face, and delay that by over 100 K. Near or below the simulated amounts of C*, DFT's layers rebuild the face or react, so their saturation is unsure, and a real face may go on reacting.", "rev-vdW-DF2": 373.0, "r²SCAN+rVV10": 423.0, "optB88-vdW": 398.0, "RPBE": 423.0}, {"member": "Co(CO)3(NO)", "note": "No temperature can be given in RPBE. With no Hubbard U, rev-vdW-DF2 forms CoO from its elements with a static energy of -1.58 eV, 32% less in size than r²SCAN+rVV10's -2.33, so it may miss an oxide. At 150 °C in r²SCAN+rVV10; 275 to 350 °C in RPBE the deposit rises in step with the precursor's dose, though the precursor alone deposits almost nothing. That run has only the shared steps, and may crowd the precursor's own O, N or Si differently, so either result may be false. The precursor's carbon has no sink in the model's main runs, so any that stays shuts the face, and limits the growth by assumption. A lack of deposition by the precursor alone, or a window's upper end, is therefore no sign that it's stable. In the other limit, if its carbon can also become graphite with no barrier, which may be too easy, the precursor alone first goes on depositing at 225 °C in rev-vdW-DF2. Only bare C atoms and chains become graphite, so any other fragments can jam the face, and delay that by over 100 K.", "rev-vdW-DF2": 498.0, "r²SCAN+rVV10": 448.0, "optB88-vdW": 498.0}, {"member": "Co(EtCp)2", "note": "No temperature can be given in RPBE. With shared crowding, 498 K. The precursor's carbon has no sink in the model's main runs, so any that stays shuts the face, and limits the growth by assumption. A lack of deposition by the precursor alone, or a window's upper end, is therefore no sign that it's stable. In the other limit, if its carbon can also become graphite with no barrier, which may be too easy, the precursor alone first goes on depositing at 200 °C in rev-vdW-DF2. Only bare C atoms and chains become graphite, so any other fragments can jam the face, and delay that by over 100 K. Near or below the simulated amounts of C*, DFT's layers rebuild the face or react, so their saturation is unsure, and a real face may go on reacting."}, {"member": "Co(Me-amd)2", "note": "No temperature can be given in RPBE. The precursor's carbon has no sink in the model's main runs, so any that stays shuts the face, and limits the growth by assumption. A lack of deposition by the precursor alone, or a window's upper end, is therefore no sign that it's stable. In the other limit, if its carbon can also become graphite with no barrier, which may be too easy, the precursor alone first goes on depositing at 250 °C in rev-vdW-DF2. Only bare C atoms and chains become graphite, so any other fragments can jam the face, and delay that by over 100 K. Each functional takes free Co(Me-amd)2 at its own lowest spin, with 1 unpaired electron in rev-vdW-DF2, but 3 in r²SCAN+rVV10. On the face they all began from rev-vdW-DF2's spin, so one that favours another may bind it too weakly, by up to several tenths of an eV. Near or below the simulated amounts of C*, DFT's layers rebuild the face or react, so their saturation is unsure, and a real face may go on reacting.", "rev-vdW-DF2": 523.0, "r²SCAN+rVV10": 573.0, "optB88-vdW": 548.0}, {"member": "Co(acac)2", "note": "No temperature can be given in RPBE. With no Hubbard U, rev-vdW-DF2 forms CoO from its elements with a static energy of -1.58 eV, 32% less in size than r²SCAN+rVV10's -2.33, so it may miss an oxide. The precursor's carbon has no sink in the model's main runs, so any that stays shuts the face, and limits the growth by assumption. A lack of deposition by the precursor alone, or a window's upper end, is therefore no sign that it's stable. In the other limit, if its carbon can also become graphite with no barrier, which may be too easy, the precursor alone first goes on depositing at 150 °C in rev-vdW-DF2. Only bare C atoms and chains become graphite, so any other fragments can jam the face, and delay that by over 100 K. Each functional takes free Co(acac)2 at its own lowest spin, with 1 unpaired electron in rev-vdW-DF2, but 3 in r²SCAN+rVV10. On the face they all began from rev-vdW-DF2's spin, so one that favours another may bind it too weakly, by up to several tenths of an eV. Near or below the simulated amounts of C*, DFT's layers rebuild the face or react, so their saturation is unsure, and a real face may go on reacting.", "rev-vdW-DF2": 423.0, "optB88-vdW": 423.0}, {"member": "Co(acac)3", "note": "No temperature can be given in RPBE. With no Hubbard U, rev-vdW-DF2 forms CoO from its elements with a static energy of -1.58 eV, 32% less in size than r²SCAN+rVV10's -2.33, so it may miss an oxide. As the precursor lands, a ligand already lets go of much of its hold on the metal, so its binding includes that, and its first barriers aren't those of the whole molecule. Whether a search finds such a form is partly chance, and can make similar precursors' binding differ by over 2 eV. The precursor's carbon has no sink in the model's main runs, so any that stays shuts the face, and limits the growth by assumption. A lack of deposition by the precursor alone, or a window's upper end, is therefore no sign that it's stable. In the other limit, if its carbon can also become graphite with no barrier, which may be too easy, the precursor alone first goes on depositing at 175 °C in rev-vdW-DF2. Only bare C atoms and chains become graphite, so any other fragments can jam the face, and delay that by over 100 K. Near or below the simulated amounts of C*, DFT's layers rebuild the face or react, so their saturation is unsure, and a real face may go on reacting.", "rev-vdW-DF2": 448.0, "optB88-vdW": 423.0}, {"member": "Co(iPr-amd)2", "note": "No temperature can be given in RPBE. As the precursor lands, a ligand already lets go of much of its hold on the metal, so its binding includes that, and its first barriers aren't those of the whole molecule. Whether a search finds such a form is partly chance, and can make similar precursors' binding differ by over 2 eV. The precursor's carbon has no sink in the model's main runs, so any that stays shuts the face, and limits the growth by assumption. A lack of deposition by the precursor alone, or a window's upper end, is therefore no sign that it's stable. In the other limit, if its carbon can also become graphite with no barrier, which may be too easy, the precursor alone first goes on depositing at 375 °C in rev-vdW-DF2. Only bare C atoms and chains become graphite, so any other fragments can jam the face, and delay that by over 100 K. Each functional takes free Co(iPr-amd)2 at its own lowest spin, with 1 unpaired electron in rev-vdW-DF2, but 3 in r²SCAN+rVV10 and 3 in RPBE. On the face they all began from rev-vdW-DF2's spin, so one that favours another may bind it too weakly, by up to several tenths of an eV. Near or below the simulated amounts of C*, DFT's layers rebuild the face or react, so their saturation is unsure, and a real face may go on reacting.", "rev-vdW-DF2": 648.0, "optB88-vdW": 648.0}, {"member": "Co(tmeda)Cl2", "note": "No temperature can be given in rev-vdW-DF2, r²SCAN+rVV10, optB88-vdW and RPBE. The precursor's carbon has no sink in the model's main runs, so any that stays shuts the face, and limits the growth by assumption. A lack of deposition by the precursor alone, or a window's upper end, is therefore no sign that it's stable. In the other limit, if its carbon can also become graphite with no barrier, which may be too easy, the precursor alone still stops up to 650 °C in rev-vdW-DF2. Other residues, or fragments that don't reach bare C, can still shut the face, so that is no sign of stability either."}, {"member": "Co2(CO)8", "note": "Perhaps lower in rev-vdW-DF2, r²SCAN+rVV10, optB88-vdW and RPBE. With no Hubbard U, rev-vdW-DF2 forms CoO from its elements with a static energy of -1.58 eV, 32% less in size than r²SCAN+rVV10's -2.33, so it may miss an oxide. The precursor's carbon has no sink in the model's main runs, so any that stays shuts the face, and limits the growth by assumption. A lack of deposition by the precursor alone, or a window's upper end, is therefore no sign that it's stable. In the other limit, if its carbon can also become graphite with no barrier, which may be too easy, the precursor alone first goes on depositing at 50 °C in rev-vdW-DF2. Only bare C atoms and chains become graphite, so any other fragments can jam the face, and delay that by over 100 K. Near or below the simulated amounts of C*, DFT's layers rebuild the face or react, so their saturation is unsure, and a real face may go on reacting.", "rev-vdW-DF2": 323.0, "r²SCAN+rVV10": 323.0, "optB88-vdW": 323.0, "RPBE": 323.0}, {"member": "CoCp(CO)2", "note": "With shared crowding, 523 K. With no Hubbard U, rev-vdW-DF2 forms CoO from its elements with a static energy of -1.58 eV, 32% less in size than r²SCAN+rVV10's -2.33, so it may miss an oxide. The precursor's carbon has no sink in the model's main runs, so any that stays shuts the face, and limits the growth by assumption. A lack of deposition by the precursor alone, or a window's upper end, is therefore no sign that it's stable. In the other limit, if its carbon can also become graphite with no barrier, which may be too easy, the precursor alone first goes on depositing at 225 °C in rev-vdW-DF2. Only bare C atoms and chains become graphite, so any other fragments can jam the face, and delay that by over 100 K. Near or below the simulated amounts of C*, DFT's layers rebuild the face or react, so their saturation is unsure, and a real face may go on reacting.", "rev-vdW-DF2": 498.0, "r²SCAN+rVV10": 548.0, "optB88-vdW": 548.0, "RPBE": 548.0}, {"member": "CoCp2", "note": "No temperature can be given in RPBE. With shared crowding, 498 K. The precursor's carbon has no sink in the model's main runs, so any that stays shuts the face, and limits the growth by assumption. A lack of deposition by the precursor alone, or a window's upper end, is therefore no sign that it's stable. In the other limit, if its carbon can also become graphite with no barrier, which may be too easy, the precursor alone first goes on depositing at 200 °C in rev-vdW-DF2. Only bare C atoms and chains become graphite, so any other fragments can jam the face, and delay that by over 100 K. Near or below the simulated amounts of C*, DFT's layers rebuild the face or react, so their saturation is unsure, and a real face may go on reacting.", "r²SCAN+rVV10": 523.0, "optB88-vdW": 523.0}]}, {"quantity": "the width of the film's window of self-limited growth up to 400 °C, in K (25 for each temperature in it)", "methods_and_checks": ["Our own mean-field simulations of thermal ALD on one face of the film, every 25 °C from 50 to 650 °C, with rate constants from plane-wave DFT: rev-vdW-DF2's structures and vibrations, and each functional's single points. Doses are 10 Pa of the precursor for 2 s and 100 Pa of each co-reactant for 10 s. optB88-vdW is close kin to rev-vdW-DF2, and RPBE has no dispersion, which can give a molecule a false barrier to landing. The model has only the film's own surface and buries free carbon only where a quantity says so, so it can miss the decomposition that ends a real window. It assumes that by-products never return, so that an uphill cycle can run, that a dose of Si or B limits itself, and that just one layer of a compound film can react in a cycle, and mixes freely. It also assumes that H and a co-reactant's own species don't crowd the precursor's, though in DFT's layers they do. Many windows rest on that, so a note gives rev-vdW-DF2's value with shared crowding where it differs. Each cycle has its own list of steps, whose choice can change a carbon-bearing precursor's growth hundreds of times, and decide whether there is any. A full layer can jam, since a step's products need their whole size in it, which can give a false lack of growth. Growth can be very sensitive to those sizes: making one residue 7% smaller cut one cycle's a hundredfold, and giving fragments that differ only in H their own sizes, in place of one, moved some onsets by over 200 K, in several functionals alike. Growth counts as the film's where it's near its composition, the precursor doesn't go on depositing with its residues, and no one foreign solid stays favoured, with over one atom a nm² of its foreign elements on the face, through all the doses (in unlimited growth, the precursor's) of the last cycle, or of most of the last ones where they swing. One usually is after some dose, so a real film may be impure. Growth doesn't count as self-limited where a longer dose of the precursor, or of a co-reactant with Al or Zn, was found to raise the deposit steeply, to several layers. All four functionals put every checked deposition from a halide, a carbonyl or RuO4 too far uphill, by about half of its enthalpy's mean size, so a lack of growth, or etching, may be false even where they agree. This model missed our pass mark against published processes (70% of each outcome right, and temperatures within 50 K, better than guessing their median and 75% in order). So did an earlier version, whose cases guided its changes. It ran at its own doses, on flat faces, and is fitted to no case, but wasn't built blind to any. Growth counted, self-limited or not, at any temperature that the paper tried, unless one foreign solid stayed favoured. The figures are rev-vdW-DF2's. Its new cases are too few for a pass. Of 6 processes that grew the metal, it grew it in 3, but all of those are just old cases with one more dose. In 6 that grew an oxide or a nitride, it grew no metal, but nothing else either. For 7 precursors, its temperatures of decomposition were a mean 219 K from the published ones (42% of the absolute temperature; +162 K with its sign), or 120 K (23%; +40 K) if their carbon can become graphite, against 85 K for guessing their median. Many of the published ones are only upper bounds, and one is disputed. On the old cases, which are no test of the changes, it grew the metal in 19 of the 24 that did (RPBE in 4, and rev-vdW-DF2 in 2 if every adsorbate crowds every other), and wrongly in 3 of the 11 that didn't. It was off by 78 K (16%; +58 K) in 18 lowest reported temperatures of growth, against 47 K for guessing, and by 267 K (50%; +255 K) in 8 of decomposition, or 126 K (24%; +37 K) with graphite, against 86 K. Temperatures outside 50 to 650 °C count as those ends, and without graphite 9 of the 15 precursors didn't decompose below 650 °C. Most of the processes that grew the metal burn the ligands of Ru, Rh or Ir, and none confirms the model's growth from a chloride, or of a silicide or an aluminide. The model also missed our pass mark on published processes for Co, Cu, Ni, Pt, W and four nitrides, with no silicide or aluminide among them. They were listed beforehand, but the model was then changed after runs on closely related cycles, and a few weren't calculated. In rev-vdW-DF2 it grew the metal in 13 of 15 that did (7 if every adsorbate crowds every other, and 4 in RPBE), though two of those were only a Cu precursor's own decomposition. The count stayed at 13 until more of nitrogen's steps were added, which made it 14, but that came after these results had been seen, so the gain is no test. It grew the metal in just 2 of 12 more that had been set aside as poorer tests. It grew a conducting nitride in 2 of 10 that did, and only from 450 °C. Of 28 that gave an oxide, another nitride or nothing, it wrongly grew the conductor in 11 (4 with that crowding), and nothing in 14. With O₂ or O₃ as the only co-reactant, all 12 processes of Co, Cu, Ni and W really gave oxides, but it gave the metal in 7. It was off by a mean 122 K (23% of the absolute temperature; +89 K with its sign) in 11 lowest reported temperatures of growth, most of all on the nitrides, against 79 K for guessing their median. In 11 temperatures of decomposition, many only bounds and none on Cu or Ni, it was off by 264 K (51%; +264 K), or 135 K (26%; +84 K) with graphite, against 66 K. Those figures count as 650 °C the 2 that didn't grow below that, and the 7 that didn't decompose (1 with graphite)."], "members": [{"member": "Co(CH2CHCH2)(CO)3", "note": "With no Hubbard U, rev-vdW-DF2 forms CoO from its elements with a static energy of -1.58 eV, 32% less in size than r²SCAN+rVV10's -2.33, so it may miss an oxide. The precursor's carbon has no sink in the model's main runs, so any that stays shuts the face, and limits the growth by assumption. A lack of deposition by the precursor alone, or a window's upper end, is therefore no sign that it's stable. In the other limit, if its carbon can also become graphite with no barrier, which may be too easy, the precursor alone first goes on depositing at 100 °C in rev-vdW-DF2. Only bare C atoms and chains become graphite, so any other fragments can jam the face, and delay that by over 100 K. Near or below the simulated amounts of C*, DFT's layers rebuild the face or react, so their saturation is unsure, and a real face may go on reacting.", "rev-vdW-DF2": 0.0, "r²SCAN+rVV10": 0.0, "optB88-vdW": 0.0, "RPBE": 0.0}, {"member": "Co(CO)3(NO)", "note": "With no Hubbard U, rev-vdW-DF2 forms CoO from its elements with a static energy of -1.58 eV, 32% less in size than r²SCAN+rVV10's -2.33, so it may miss an oxide. At 150 °C in r²SCAN+rVV10; 275 to 350 °C in RPBE the deposit rises in step with the precursor's dose, though the precursor alone deposits almost nothing. That run has only the shared steps, and may crowd the precursor's own O, N or Si differently, so either result may be false. The precursor's carbon has no sink in the model's main runs, so any that stays shuts the face, and limits the growth by assumption. A lack of deposition by the precursor alone, or a window's upper end, is therefore no sign that it's stable. In the other limit, if its carbon can also become graphite with no barrier, which may be too easy, the precursor alone first goes on depositing at 225 °C in rev-vdW-DF2. Only bare C atoms and chains become graphite, so any other fragments can jam the face, and delay that by over 100 K.", "rev-vdW-DF2": 0.0, "r²SCAN+rVV10": 0.0, "optB88-vdW": 0.0, "RPBE": 25.0}, {"member": "Co(EtCp)2", "note": "With no Hubbard U, rev-vdW-DF2 forms CoO from its elements with a static energy of -1.58 eV, 32% less in size than r²SCAN+rVV10's -2.33, so it may miss an oxide. The precursor's carbon has no sink in the model's main runs, so any that stays shuts the face, and limits the growth by assumption. A lack of deposition by the precursor alone, or a window's upper end, is therefore no sign that it's stable. In the other limit, if its carbon can also become graphite with no barrier, which may be too easy, the precursor alone first goes on depositing at 200 °C in rev-vdW-DF2. Only bare C atoms and chains become graphite, so any other fragments can jam the face, and delay that by over 100 K. Near or below the simulated amounts of C*, DFT's layers rebuild the face or react, so their saturation is unsure, and a real face may go on reacting.", "rev-vdW-DF2": 0.0, "r²SCAN+rVV10": 0.0, "optB88-vdW": 0.0, "RPBE": 0.0}, {"member": "Co(Me-amd)2", "note": "With no Hubbard U, rev-vdW-DF2 forms CoO from its elements with a static energy of -1.58 eV, 32% less in size than r²SCAN+rVV10's -2.33, so it may miss an oxide. The precursor's carbon has no sink in the model's main runs, so any that stays shuts the face, and limits the growth by assumption. A lack of deposition by the precursor alone, or a window's upper end, is therefore no sign that it's stable. In the other limit, if its carbon can also become graphite with no barrier, which may be too easy, the precursor alone first goes on depositing at 250 °C in rev-vdW-DF2. Only bare C atoms and chains become graphite, so any other fragments can jam the face, and delay that by over 100 K. Each functional takes free Co(Me-amd)2 at its own lowest spin, with 1 unpaired electron in rev-vdW-DF2, but 3 in r²SCAN+rVV10. On the face they all began from rev-vdW-DF2's spin, so one that favours another may bind it too weakly, by up to several tenths of an eV. Near or below the simulated amounts of C*, DFT's layers rebuild the face or react, so their saturation is unsure, and a real face may go on reacting.", "rev-vdW-DF2": 0.0, "r²SCAN+rVV10": 0.0, "optB88-vdW": 0.0, "RPBE": 0.0}, {"member": "Co(acac)2", "note": "With no Hubbard U, rev-vdW-DF2 forms CoO from its elements with a static energy of -1.58 eV, 32% less in size than r²SCAN+rVV10's -2.33, so it may miss an oxide. The precursor's carbon has no sink in the model's main runs, so any that stays shuts the face, and limits the growth by assumption. A lack of deposition by the precursor alone, or a window's upper end, is therefore no sign that it's stable. In the other limit, if its carbon can also become graphite with no barrier, which may be too easy, the precursor alone first goes on depositing at 150 °C in rev-vdW-DF2. Only bare C atoms and chains become graphite, so any other fragments can jam the face, and delay that by over 100 K. Each functional takes free Co(acac)2 at its own lowest spin, with 1 unpaired electron in rev-vdW-DF2, but 3 in r²SCAN+rVV10. On the face they all began from rev-vdW-DF2's spin, so one that favours another may bind it too weakly, by up to several tenths of an eV. Near or below the simulated amounts of C*, DFT's layers rebuild the face or react, so their saturation is unsure, and a real face may go on reacting.", "rev-vdW-DF2": 0.0, "r²SCAN+rVV10": 0.0, "optB88-vdW": 0.0, "RPBE": 0.0}, {"member": "Co(acac)3", "note": "With no Hubbard U, rev-vdW-DF2 forms CoO from its elements with a static energy of -1.58 eV, 32% less in size than r²SCAN+rVV10's -2.33, so it may miss an oxide. As the precursor lands, a ligand already lets go of much of its hold on the metal, so its binding includes that, and its first barriers aren't those of the whole molecule. Whether a search finds such a form is partly chance, and can make similar precursors' binding differ by over 2 eV. The precursor's carbon has no sink in the model's main runs, so any that stays shuts the face, and limits the growth by assumption. A lack of deposition by the precursor alone, or a window's upper end, is therefore no sign that it's stable. In the other limit, if its carbon can also become graphite with no barrier, which may be too easy, the precursor alone first goes on depositing at 175 °C in rev-vdW-DF2. Only bare C atoms and chains become graphite, so any other fragments can jam the face, and delay that by over 100 K. Near or below the simulated amounts of C*, DFT's layers rebuild the face or react, so their saturation is unsure, and a real face may go on reacting.", "rev-vdW-DF2": 0.0, "r²SCAN+rVV10": 0.0, "optB88-vdW": 0.0, "RPBE": 0.0}, {"member": "Co(iPr-amd)2", "note": "With no Hubbard U, rev-vdW-DF2 forms CoO from its elements with a static energy of -1.58 eV, 32% less in size than r²SCAN+rVV10's -2.33, so it may miss an oxide. As the precursor lands, a ligand already lets go of much of its hold on the metal, so its binding includes that, and its first barriers aren't those of the whole molecule. Whether a search finds such a form is partly chance, and can make similar precursors' binding differ by over 2 eV. The precursor's carbon has no sink in the model's main runs, so any that stays shuts the face, and limits the growth by assumption. A lack of deposition by the precursor alone, or a window's upper end, is therefore no sign that it's stable. In the other limit, if its carbon can also become graphite with no barrier, which may be too easy, the precursor alone first goes on depositing at 375 °C in rev-vdW-DF2. Only bare C atoms and chains become graphite, so any other fragments can jam the face, and delay that by over 100 K. Each functional takes free Co(iPr-amd)2 at its own lowest spin, with 1 unpaired electron in rev-vdW-DF2, but 3 in r²SCAN+rVV10 and 3 in RPBE. On the face they all began from rev-vdW-DF2's spin, so one that favours another may bind it too weakly, by up to several tenths of an eV. Near or below the simulated amounts of C*, DFT's layers rebuild the face or react, so their saturation is unsure, and a real face may go on reacting.", "rev-vdW-DF2": 0.0, "r²SCAN+rVV10": 0.0, "optB88-vdW": 0.0, "RPBE": 0.0}, {"member": "Co(tmeda)Cl2", "note": "With no Hubbard U, rev-vdW-DF2 forms CoO from its elements with a static energy of -1.58 eV, 32% less in size than r²SCAN+rVV10's -2.33, so it may miss an oxide. The precursor's carbon has no sink in the model's main runs, so any that stays shuts the face, and limits the growth by assumption. A lack of deposition by the precursor alone, or a window's upper end, is therefore no sign that it's stable. In the other limit, if its carbon can also become graphite with no barrier, which may be too easy, the precursor alone still stops up to 650 °C in rev-vdW-DF2. Other residues, or fragments that don't reach bare C, can still shut the face, so that is no sign of stability either.", "rev-vdW-DF2": 0.0, "r²SCAN+rVV10": 0.0, "optB88-vdW": 0.0, "RPBE": 0.0}, {"member": "Co2(CO)8", "note": "With no Hubbard U, rev-vdW-DF2 forms CoO from its elements with a static energy of -1.58 eV, 32% less in size than r²SCAN+rVV10's -2.33, so it may miss an oxide. The precursor's carbon has no sink in the model's main runs, so any that stays shuts the face, and limits the growth by assumption. A lack of deposition by the precursor alone, or a window's upper end, is therefore no sign that it's stable. In the other limit, if its carbon can also become graphite with no barrier, which may be too easy, the precursor alone first goes on depositing at 50 °C in rev-vdW-DF2. Only bare C atoms and chains become graphite, so any other fragments can jam the face, and delay that by over 100 K. Near or below the simulated amounts of C*, DFT's layers rebuild the face or react, so their saturation is unsure, and a real face may go on reacting.", "rev-vdW-DF2": 0.0, "r²SCAN+rVV10": 0.0, "optB88-vdW": 0.0, "RPBE": 0.0}, {"member": "CoCl2", "note": "For this halide the functionals may err downhill. rev-vdW-DF2's enthalpy of 1/2 [CoCl2]2(g) → Co(s) + Cl2(g) at 25 °C is 0.99 eV, 40% under ωB97M-V's 1.66 (which uses the metal's measured sublimation), and optB88-vdW's is near it. So their growth, above all by the precursor alone, may be false or begin too cold. With no Hubbard U, rev-vdW-DF2 forms CoO from its elements with a static energy of -1.58 eV, 32% less in size than r²SCAN+rVV10's -2.33, so it may miss an oxide. In rev-vdW-DF2 CoCl2's dose is over 10,000 times its vapour pressure at 50 to 225 °C, so it would probably just condense there. The model doesn't let it, so any growth there may be false.", "rev-vdW-DF2": 0.0, "r²SCAN+rVV10": 0.0, "optB88-vdW": 0.0, "RPBE": 0.0}, {"member": "CoCp(CO)2", "note": "With no Hubbard U, rev-vdW-DF2 forms CoO from its elements with a static energy of -1.58 eV, 32% less in size than r²SCAN+rVV10's -2.33, so it may miss an oxide. The precursor's carbon has no sink in the model's main runs, so any that stays shuts the face, and limits the growth by assumption. A lack of deposition by the precursor alone, or a window's upper end, is therefore no sign that it's stable. In the other limit, if its carbon can also become graphite with no barrier, which may be too easy, the precursor alone first goes on depositing at 225 °C in rev-vdW-DF2. Only bare C atoms and chains become graphite, so any other fragments can jam the face, and delay that by over 100 K. Near or below the simulated amounts of C*, DFT's layers rebuild the face or react, so their saturation is unsure, and a real face may go on reacting.", "rev-vdW-DF2": 0.0, "r²SCAN+rVV10": 0.0, "optB88-vdW": 0.0, "RPBE": 0.0}, {"member": "CoCp2", "note": "With no Hubbard U, rev-vdW-DF2 forms CoO from its elements with a static energy of -1.58 eV, 32% less in size than r²SCAN+rVV10's -2.33, so it may miss an oxide. The precursor's carbon has no sink in the model's main runs, so any that stays shuts the face, and limits the growth by assumption. A lack of deposition by the precursor alone, or a window's upper end, is therefore no sign that it's stable. In the other limit, if its carbon can also become graphite with no barrier, which may be too easy, the precursor alone first goes on depositing at 200 °C in rev-vdW-DF2. Only bare C atoms and chains become graphite, so any other fragments can jam the face, and delay that by over 100 K. Near or below the simulated amounts of C*, DFT's layers rebuild the face or react, so their saturation is unsure, and a real face may go on reacting.", "rev-vdW-DF2": 0.0, "r²SCAN+rVV10": 0.0, "optB88-vdW": 0.0, "RPBE": 0.0}, {"member": "CoH(PF3)4", "note": "With no Hubbard U, rev-vdW-DF2 forms CoO from its elements with a static energy of -1.58 eV, 32% less in size than r²SCAN+rVV10's -2.33, so it may miss an oxide. Growth counts as self-limited at 600 to 650 °C in r²SCAN+rVV10, though it's unlimited at a lower temperature. Only thresholds tell the two apart, so it may still rise in step with the dose. At 200 °C in r²SCAN+rVV10, where no growth is given, Co starts to deposit within 200 more cycles, though perhaps not as the pure film. A functional was run so long at one temperature at most, so growth may start late at others too. Near or below the simulated amounts of C*, DFT's layers rebuild the face or react, so their saturation is unsure, and a real face may go on reacting.", "rev-vdW-DF2": 0.0, "r²SCAN+rVV10": 0.0, "optB88-vdW": 0.0, "RPBE": 0.0}], "agreement": {"margin": 25.0, "all methods but RPBE": {"on_each_member's_sign": {"agree": 0, "disagree": 0, "too_close_to_tell": 13}, "on_each_pair's_order": {"agree": 0, "disagree": 0, "too_close_to_tell": 78}}, "all methods": {"on_each_member's_sign": {"agree": 0, "disagree": 0, "too_close_to_tell": 13}, "on_each_pair's_order": {"agree": 0, "disagree": 0, "too_close_to_tell": 78}}, "r²SCAN+rVV10 against rev-vdW-DF2": {"on_each_member's_sign": {"agree": 0, "disagree": 0, "too_close_to_tell": 13}, "on_each_pair's_order": {"agree": 0, "disagree": 0, "too_close_to_tell": 78}, "mean_difference": 0.0, "mean_absolute_difference_as_percent_of_the_mean_size": null, "mean_absolute_difference_in_changes_between_members_as_percent_of_their_mean_size": null}, "optB88-vdW against rev-vdW-DF2": {"on_each_member's_sign": {"agree": 0, "disagree": 0, "too_close_to_tell": 13}, "on_each_pair's_order": {"agree": 0, "disagree": 0, "too_close_to_tell": 78}, "mean_difference": 0.0, "mean_absolute_difference_as_percent_of_the_mean_size": null, "mean_absolute_difference_in_changes_between_members_as_percent_of_their_mean_size": null}, "RPBE against rev-vdW-DF2": {"on_each_member's_sign": {"agree": 0, "disagree": 0, "too_close_to_tell": 13}, "on_each_pair's_order": {"agree": 0, "disagree": 0, "too_close_to_tell": 78}, "mean_difference": 1.92, "mean_absolute_difference_as_percent_of_the_mean_size": null, "mean_absolute_difference_in_changes_between_members_as_percent_of_their_mean_size": null}}}]}